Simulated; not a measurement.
{"material": "P6₃/mmc Co(0001) on R-3 MnTiO₃(0001)", "family": "metals on semiconductors and insulators", "design": {"substrate": "MnTiO3", "film": "Co", "fit": 1}, "method": "One abrupt interface between two stoichiometric slabs in vacuum, at 0 K, with the film strained to the substrate. Indices are on the axes of each space group's standard setting. Each crystal was relaxed beforehand in r²SCAN+rVV10 in VASP. The learned potential PET-MAD ranked its faces and endings, and with D3 chose the arrangement, and but for magnetic metals and some other magnets set the film's thinning and inner displacements and each slab's far face, which DFT holds as they are. r²SCAN+rVV10 in our DFT code (PAW, 480 eV, dipole correction) relaxed up to 6 Å on each side of the interface, and the same atoms of each slab alone, for up to three pairs of endings. The values are those of the pair with the highest work of separation less the cost of its two cuts, which is the potential's less what the bare slabs gain in DFT. Band edges are those of the unstrained bulk crystals in HSE06, plus any spin–orbit shift from r²SCAN in VASP, lined up by the atoms' potentials in each slab's middle, and followed to the interface along any field there.", "check_against_measurements": {"summary": "The barriers were compared with published measurements on 249 pairs, whatever face was measured and with a pair's two barriers related by its measured gap, and were 0.45 eV off for electrons and 0.53 for holes (root mean square), with the largest misses on wide gaps. Their differences between two substrates under one metal beat predicting none, though for electrons only narrowly without the gaps of over 5 eV, but those between two metals on one substrate didn't: they were 0.44 eV off against 0.38, though 70% of those measured at 0.2 eV or more had the right sign. The works were compared with those of 62 pairs, mostly from liquid drops on ceramics or glass and then raised by 28% (the median by which the solid metals' calculated surface energies exceed their liquids' measured surface tensions), and were 0.76 J/m² too high on average, most of all on nitrides, SiC and diamond, and their differences were worse than predicting none (1.04 against 0.54 J/m²). The dipole is unchecked. Where two metals' barriers were calculated to differ by 0.65 eV or more, the measured difference was typically a third of that, so a ranking of metals is the calculation's, and may not hold in real contacts. The 25 electron barriers that were calculated at 0.6 eV or less, with 1.5 eV or more for holes, were 0.5 eV too low on average. About a fifth of the library was added after this comparison: most of its magnets, ordered alloys and semimetals, every crystal of over 24 atoms, and those with Pr, Nd or a noble gas. Eleven electron barriers with those metals, seven of them Cr's, were then 0.77 eV off, or 0.43 without Cr on BN, which was 2.2 eV too low. Three more were stopped unfinished.", "properties": {"electron barrier": {"bar": "missed, with an error in a change of substrate of 0.63 eV, against a bar of 0.40 and 1.31 for predicting no change", "least_change_taken_as_resolved": "0.65 eV"}, "hole barrier": {"bar": "missed, with an error in a change of substrate of 0.80 eV, against a bar of 0.40 and 1.71 for predicting no change", "least_change_taken_as_resolved": "0.8 eV"}}, "failed": {"a barrier's change between two metals on one substrate": "an error of 0.44 eV, against a bar of 0.40 and 0.38 for predicting no change", "work of separation": "an error in a change of 1.04 J/m², against a bar of 0.45 and 0.54 for predicting no change"}}, "known_limit": "Against measurements of liquid metals on crystals with a gap, this method's works of separation did worse than predicting no change. They are those of ideal, clean faces, and can be many times the measured ones, above all on diamond, SiC and nitrides. Our DFT code often warns that a k-mesh, which is shifted off Γ, lacks the crystal's symmetry. For 107 bulk crystals with that warning, the HSE06 gaps were within 0.1 eV of VASP's. Its effect on the slabs is untested.", "warnings": ["HSE06 can miss a magnet's gap by over 1 eV. It makes those of iron(III)'s and chromium(III)'s oxides too wide, and those of manganese(II)'s compounds too narrow.", "Only one relative direction of the two magnets' spins was tried.", "Nothing tests how far the two crystals would react in time, or whether this interface could be grown. Other faces, endings or oxygen contents can give very different values."], "substrate": {"formula": "MnTiO3", "space_group": "R-3", "lattice_lengths_A": [5.113, 5.113, 14.144], "face": "(0001)", "cells_in_the_ending": 1, "outer_planes_before_relaxing": "Mn, O₃ at 0.9 Å, Ti at 1.7 Å, Ti at 2.3 Å", "on_the_relaxed_bare_face": "each element's outermost atom lies at a depth of 0.0 Å for Mn, 0.4 Å for O and 1.2 Å for Ti", "space_group_note": "The group is that without the spins. The cell was relaxed in a magnetic order of lower symmetry.", "hse06_gap_eV": 3.36, "r2scan_rvv10_gap_without_spin_orbit_coupling_eV": 1.86, "spin_orbit_coupling_included": false, "bare_ionisation_energy_eV": 5.3, "bare_electron_affinity_eV": 1.94}, "film": {"formula": "Co", "space_group": "P6_3/mmc", "lattice_lengths_A": [2.466, 2.466, 4.003], "face": "(0001)", "cells_in_the_ending": 1, "outer_planes_before_relaxing": "Co, Co at 2.0 Å", "note": "The lattice lengths are the unstrained crystal's, and the bare levels the strained film's.", "bare_work_function_eV": 4.85}, "fit": "4 cells of Co(0001) on 1 of MnTiO₃(0001), with [1-210] along [1-210], in 22.6 Å² and 64 atoms; the film is strained by +3.7% and +3.7% in the plane and −4.0% along its normal", "values": {"electron_barrier_eV": 1.81, "hole_barrier_eV": 1.55, "work_of_separation_J_per_m2": 1.11, "shortest_distance_across_A": 2.61, "interface_dipole_eV": 1.1}, "standard_errors": {}, "definitions": {"electron_barrier_eV": "The substrate's conduction edge less the Fermi level.", "hole_barrier_eV": "The Fermi level less the substrate's valence edge.", "work_of_separation_J_per_m2": "The energy to part the interface into two relaxed slabs, with the film still strained.", "shortest_distance_across_A": "The shortest distance between an atom of the substrate and one of the film.", "interface_dipole_eV": "How far joining raises the film's levels against the substrate's, from where a common vacuum level puts them."}, "search": ["the learned potential PET-MAD, with D3's dispersion, relaxed 32 placings, and has a work of separation of 0.99 J/m² for this one", "MnTiO₃ ends, before relaxing and in one cell of its face, in Mn, O₃ at 0.9 Å, Ti at 1.7 Å, Ti at 2.3 Å", "Co ends, before relaxing and in one cell of its face, in Co, Co at 2.0 Å", "the potential has no spin, and was given Mg in place of Mn and Ni in place of Co", "in the search, ferromagnetic Co kept its bulk's structure throughout"], "other_endings": [], "bonding": "shortest distance across 2.61 Å (Co–Mn, the film's atom first); contacts within 1.17 times their covalent radii and 0.7 Å of both atoms' shortest: Co–Mn 13.3 per nm² at 2.61–2.65 Å", "magnetism": ["bulk MnTiO₃ is antiferromagnetic, with 4.4 µB on Mn, which came lowest from 8 collinear starts in VASP's r²SCAN before it was relaxed, though another nearly ties with it; longer and non-collinear orders weren't tried, and the real crystal's may differ", "in our DFT code's spheres, which differ from VASP's, its magnetic atoms nearest the interface have 3.7 µB on Mn, against 3.8 µB on Mn at the bare face; inside the slab they have 4.0 µB on Mn", "MnTiO₃'s cells are counted as magnetic ones, and its slab's moments needn't cancel", "with spins started as in the bulk, the joined cell has 43.7 µB, and its parts 43.4"], "moments_of_the_structures_atoms_bohr_magnetons": [3.74, 0.04, 0.04, 0.04, 0.05, 0.01, 0.01, 0.01, 0.01, -3.94, 4.02, 0.0, 0.0, 0.0, -0.04, 0.01, -0.0, -0.0, -0.0, -4.04, 4.04, 0.0, 0.0, 0.0, -0.01, 0.01, -0.0, -0.0, -0.0, -4.01, 4.0, -0.0, -0.0, -0.0, -0.01, -0.04, -0.03, -0.03, -0.03, -3.68, 2.03, 1.93, 1.91, 1.93, 1.97, 1.92, 2.03, 1.93, 1.91, 1.95, 1.97, 2.02, 2.03, 1.93, 1.91, 1.93, 1.97, 1.91, 2.03, 1.93, 1.91, 1.93, 1.94, 1.92], "structure": {"cell_A": [[5.113, 0.0, 0.0], [-2.556, 4.428, 0.0], [0.0, 0.0, 43.2]], "symbols": "Mn O O O Ti Ti O O O Mn Mn O O O Ti Ti O O O Mn Mn O O O Ti Ti O O O Mn Mn O O O Ti Ti O O O Mn Co Co Co Co Co Co Co Co Co Co Co Co Co Co Co Co Co Co Co Co Co Co Co Co", "substrate_atoms": 40, "positions_from_the_learned_potential_A": [[2.55, 4.43, 7.33], [1.65, 2.77, 7.61], [4.13, 1.61, 7.61], [1.88, 0.04, 7.61], [-0.0, 2.95, 8.41], [2.55, 1.48, 8.93], [0.86, 1.61, 9.78], [-1.59, 2.87, 9.78], [0.73, 4.37, 9.78], [-0.0, 0.0, 10.71], [-0.0, 2.95, 11.28], [4.24, 1.29, 12.18], [1.56, 0.11, 12.18], [1.88, 3.02, 12.18], [2.56, 1.48, 13.01], [2.56, 4.43, 13.56], [3.43, 0.18, 14.39], [1.0, 1.36, 14.39], [3.24, 2.88, 14.39], [0.0, 2.95, 15.29], [2.56, 1.48, 16.0], [-0.88, 4.24, 16.9], [1.56, 3.07, 16.9], [-0.68, 1.55, 16.9], [2.56, 4.43, 17.73], [0.0, 2.95, 18.28], [-1.68, 3.14, 19.11], [1.0, 4.31, 19.11], [0.68, 1.41, 19.11], [2.56, 1.48, 19.98], [-2.56, 4.43, 20.58], [1.7, 2.81, 21.51], [4.14, 1.55, 21.5], [1.83, 0.06, 21.51], [0.0, 2.95, 22.37], [2.56, 1.47, 22.84], [0.91, 1.67, 23.69], [-1.56, 2.81, 23.68], [0.66, 4.38, 23.68], [-2.55, 4.43, 24.02], [1.32, 0.74, 35.87], [-1.24, 3.7, 33.95], [1.32, 0.74, 32.02], [-1.24, 3.7, 30.1], [1.32, 0.74, 28.18], [-1.24, 3.7, 26.26], [2.59, 2.96, 35.87], [2.59, 1.48, 33.95], [2.59, 2.96, 32.02], [2.59, 1.48, 30.1], [2.59, 2.96, 28.18], [2.59, 1.48, 26.26], [3.87, 0.74, 35.87], [1.32, 3.7, 33.95], [3.87, 0.74, 32.02], [1.32, 3.7, 30.1], [3.87, 0.74, 28.18], [1.32, 3.7, 26.26], [0.04, 2.96, 35.87], [0.04, 1.48, 33.95], [0.04, 2.96, 32.02], [0.04, 1.48, 30.1], [0.04, 2.96, 28.18], [0.04, 1.48, 26.26]], "relaxed_positions_A": [[2.55, 4.43, 7.33], [1.65, 2.77, 7.61], [4.13, 1.61, 7.61], [1.88, 0.04, 7.61], [-0.0, 2.95, 8.41], [2.55, 1.48, 8.93], [0.86, 1.61, 9.78], [-1.59, 2.87, 9.78], [0.73, 4.37, 9.78], [-0.0, 0.0, 10.71], [-0.0, 2.95, 11.28], [4.24, 1.29, 12.18], [1.56, 0.11, 12.18], [1.88, 3.02, 12.18], [2.56, 1.48, 13.01], [2.56, 4.43, 13.56], [3.43, 0.18, 14.39], [1.0, 1.36, 14.39], [3.24, 2.88, 14.39], [0.0, 2.95, 15.29], [2.56, 1.48, 16.0], [-0.88, 4.24, 16.9], [1.56, 3.07, 16.9], [-0.68, 1.55, 16.9], [2.56, 4.43, 17.73], [0.0, 2.95, 18.28], [-1.68, 3.14, 19.11], [1.0, 4.31, 19.11], [0.68, 1.41, 19.11], [2.56, 1.48, 19.97], [-2.56, 4.43, 20.69], [1.66, 2.78, 21.57], [4.13, 1.59, 21.57], [1.87, 0.05, 21.57], [-0.0, 2.95, 22.48], [2.55, 1.47, 22.88], [0.9, 1.64, 23.75], [-1.58, 2.82, 23.75], [0.68, 4.39, 23.74], [-2.56, 4.42, 24.29], [1.31, 0.75, 36.09], [-1.25, 3.7, 34.17], [1.31, 0.75, 32.25], [-1.25, 3.71, 30.32], [1.34, 0.73, 28.3], [-1.24, 3.65, 26.45], [2.59, 2.96, 36.09], [2.59, 1.49, 34.17], [2.59, 2.96, 32.25], [2.58, 1.49, 30.32], [2.61, 2.95, 28.31], [2.61, 1.48, 26.42], [3.87, 0.75, 36.09], [1.31, 3.7, 34.17], [3.87, 0.75, 32.25], [1.31, 3.71, 30.32], [3.9, 0.75, 28.31], [1.29, 3.72, 26.46], [0.03, 2.96, 36.09], [0.03, 1.49, 34.17], [0.03, 2.96, 32.25], [0.03, 1.49, 30.32], [0.05, 2.95, 28.33], [0.1, 1.5, 26.45]], "largest_force_eV_per_A": 0.037}, "run_times": ["structure search with the learned potential PET-MAD and D3 (64 atoms): 143 s on 16 vCPUs (AMD EPYC).", "r²SCAN+rVV10 potentials and edges of a bulk crystal in our DFT code (10 atoms): 14 s on 16 vCPUs (AMD EPYC).", "HSE06 band edges of a bulk crystal in our DFT code (10 atoms): 20 s on 16 vCPUs (AMD EPYC).", "r²SCAN+rVV10 relaxation of a slab in our DFT code, 3 runs (24 to 64 atoms): 62 to 1,268 s each on 16 vCPUs (AMD EPYC, Intel Xeon).", "r²SCAN+rVV10 single point of a slab in our DFT code, 3 runs (24 to 64 atoms): 73 to 436 s each on 16 vCPUs (Intel Xeon)."]}